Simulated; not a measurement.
{"material": "F-43m CdTe(100) on Pmn2₁ Te₂SO₇(010)", "family": "junctions of semiconductors and insulators", "design": {"substrate": "Te2SO7", "film": "CdTe", "fit": 1}, "method": "One abrupt interface between two stoichiometric slabs in vacuum, at 0 K, with the film strained to the substrate. Indices are on the axes of each space group's standard setting. Each crystal was relaxed beforehand in r²SCAN+rVV10 in VASP. The learned potential PET-MAD ranked its faces and endings, and with D3 chose the arrangement, and but for magnetic metals and some other magnets set the film's thinning and inner displacements and each slab's far face, which DFT holds as they are. r²SCAN+rVV10 in our DFT code (PAW, 480 eV, dipole correction) relaxed up to 6 Å on each side of the interface, and the same atoms of each slab alone, for up to three pairs of endings. The values are those of the pair with the highest work of separation less the cost of its two cuts, which is the potential's less what the bare slabs gain in DFT. Band edges are those of the unstrained bulk crystals in HSE06, plus any spin–orbit shift from r²SCAN in VASP, lined up by the atoms' potentials in each slab's middle, and followed to the interface along any field there.", "check_against_measurements": {"summary": "The valence offsets were compared with published measurements on 103 pairs, whatever face was measured, and the conduction offsets on 40, many of them derived from measured gaps. They were 0.91 and 0.93 eV off (root mean square). Half of the valence offsets were within 0.38 eV, but 19 missed by over 1 eV, and the worst by 3.9 eV. Sorted afterwards, those with a face that is said to be made neutral by a partly filled plane, or with a warning of a field, did no better than predicting no change, and those with a gap of over 6 eV were about 1.2 eV off. The work and the dipole are unchecked. About a fifth of the library was added after this comparison: most of its magnets, ordered alloys and semimetals, every crystal of over 24 atoms, and those with Pr, Nd or a noble gas.", "properties": {"valence offset": {"bar": "missed, with a mean error in a change of 0.92 eV, against a bar of 0.35 and 1.76 for predicting no change", "least_change_taken_as_resolved": "0.95 eV"}, "conduction offset": {"bar": "missed, with a mean error in a change of 0.70 eV, against a bar of 0.35 and 1.42 for predicting no change", "least_change_taken_as_resolved": "0.95 eV"}}}, "known_limit": "Our DFT code often warns that a k-mesh, which is shifted off Γ, lacks the crystal's symmetry. For 107 bulk crystals with that warning, the HSE06 gaps were within 0.1 eV of VASP's. Its effect on the slabs is untested.", "warnings": ["Nothing tests how far the two crystals would react in time, or whether this interface could be grown. Other faces, endings or oxygen contents can give very different values."], "caution": "Some of these results are doubtful; see the notes after them.", "substrate": {"formula": "Te2SO7", "space_group": "Pmn2_1", "lattice_lengths_A": [8.824, 6.931, 4.598], "face": "(010)", "cells_in_the_ending": 1, "outer_planes_before_relaxing": "O, SO₂ at 1.5 Å, O at 2.4 Å", "on_the_relaxed_bare_face": "each element's outermost atom lies at a depth of 0.0 Å for O, 1.3 Å for S and 3.2 Å for Te", "hse06_gap_eV": 4.83, "r2scan_rvv10_gap_without_spin_orbit_coupling_eV": 4.11, "spin_orbit_coupling_included": true, "bare_ionisation_energy_eV": 9.14, "bare_electron_affinity_eV": 4.31}, "film": {"formula": "CdTe", "space_group": "F-43m", "lattice_lengths_A": [6.527, 6.527, 6.527], "face": "(100)", "cells_in_the_ending": 2, "outer_planes_before_relaxing": "Cd, Te₂ at 1.6 Å", "on_the_relaxed_bare_face": "each element's outermost atom lies at a depth of 0.0 Å for Cd and 0.1 Å for Te", "note": "The lattice lengths are the unstrained crystal's, and the bare levels the strained film's.", "hse06_gap_eV": 1.29, "r2scan_rvv10_gap_without_spin_orbit_coupling_eV": 1.17, "spin_orbit_coupling_included": true, "bare_ionisation_energy_eV": 5.21, "bare_electron_affinity_eV": 3.92}, "fit": "4 cells of CdTe(100) on 2 of Te₂SO₇(010), with [01-1] along [100], in 81.1 Å² and 176 atoms; the film is strained by −0.4% and −4.4% in the plane and +3.4% along its normal", "values": {"valence_offset_eV": 4.25, "conduction_offset_eV": 0.72, "work_of_separation_J_per_m2": 0.18, "shortest_distance_across_A": 2.75, "interface_dipole_eV": 0.32, "alignment": "staggered (type II), with the lower conduction edge in Te₂SO₇ and the higher valence edge in CdTe"}, "standard_errors": {}, "definitions": {"valence_offset_eV": "The film's valence edge less the substrate's.", "conduction_offset_eV": "The film's conduction edge less the substrate's.", "work_of_separation_J_per_m2": "The energy to part the interface into two relaxed slabs, with the film still strained.", "shortest_distance_across_A": "The shortest distance between an atom of the substrate and one of the film.", "interface_dipole_eV": "How far joining raises the film's levels against the substrate's, from where a common vacuum level puts them."}, "search": ["the learned potential PET-MAD, with D3's dispersion, relaxed 32 placings of 2 pairs of endings, and has a work of separation of 0.34 J/m² for this one", "Te₂SO₇ ends, before relaxing and in one cell of its face, in O, SO₂ at 1.5 Å, O at 2.4 Å", "CdTe(100) is made neutral by a partly filled outer plane, and ends, before relaxing and in 2 cells of its face, in Cd, Te₂ at 1.6 Å"], "other_endings": ["in the same DFT with CdTe ending in Te, Cd₂ at 1.6 Å, which ranks 0.09 J/m² behind: valence offset +3.64 eV, conduction offset +0.11 eV, dipole +0.76 eV and work of separation 0.34 J/m², with a bare ionisation energy of 6.26 eV for CdTe and Cd–O nearest across (its joined cell's furthest atom, of Cd, moved 2.22 Å; less sure, for a rearranged joined cell)"], "bonding": "shortest distance across 2.75 Å (Cd–O, the film's atom first); contacts within 1.17 times their covalent radii and 0.7 Å of both atoms' shortest: none", "structure": {"cell_A": [[0.0, 8.824, 0.0], [-9.196, 0.0, 0.0], [0.0, 0.0, 60.48]], "symbols": "O S O O O Te Te O O O O O O Te Te O O O O S S O O O O Te Te O O O O O O Te Te O O O O S S O O O O Te Te O O O O O O Te Te O O O S O O S O O O Te Te O O O O O O Te Te O O O O S S O O O O Te Te O O O O O O Te Te O O O O S S O O O O Te Te O O O O O O Te Te O O O S O Cd Te Te Cd Cd Te Te Cd Cd Te Te Cd Cd Te Te Cd Cd Te Te Cd Cd Te Te Cd Cd Te Te Cd Cd Te Te Cd Cd Te Te Cd Cd Te Te Cd Cd Te Te Cd Cd Te Te Cd Cd Te Te Cd Cd Te Te Cd", "substrate_atoms": 120, "positions_from_the_learned_potential_A": [[-4.28, 4.42, 7.5], [-0.27, 4.42, 8.79], [-1.14, 3.19, 9.01], [-1.13, 5.64, 9.01], [-3.87, 4.41, 9.92], [-2.29, 2.67, 10.78], [-2.3, 6.15, 10.78], [-0.62, 1.97, 11.39], [-0.63, 6.86, 11.4], [-1.78, 4.41, 11.44], [-4.08, 8.82, 12.73], [-2.91, 2.4, 12.7], [-2.92, 6.41, 12.7], [-0.0, 1.78, 13.3], [-0.01, 7.05, 13.31], [-4.46, 4.41, 14.3], [-1.58, 0.0, 14.43], [-3.5, 1.22, 15.22], [-3.5, 7.6, 15.22], [-2.66, 0.0, 15.43], [-0.36, 4.41, 15.67], [-1.2, 3.19, 15.88], [-1.2, 5.63, 15.88], [-3.88, 4.41, 16.67], [-2.16, 0.0, 16.8], [-2.32, 2.64, 17.78], [-2.32, 6.18, 17.78], [-0.6, 2.09, 18.36], [-0.6, 6.73, 18.36], [-1.88, 4.41, 18.38], [-4.18, 0.0, 19.65], [-2.9, 2.32, 19.67], [-2.9, 6.5, 19.67], [-0.02, 1.77, 20.25], [-0.02, 7.06, 20.25], [-4.46, 4.41, 21.23], [-1.58, 0.0, 21.36], [-3.5, 1.22, 22.15], [-3.5, 7.6, 22.15], [-2.66, 0.0, 22.36], [-0.36, 4.41, 22.6], [-1.2, 3.19, 22.81], [-1.2, 5.63, 22.81], [-3.88, 4.41, 23.6], [-2.16, 0.0, 23.74], [-2.31, 2.63, 24.66], [-2.32, 6.17, 24.68], [-0.61, 2.0, 25.27], [-0.63, 6.81, 25.31], [-1.79, 4.4, 25.27], [-4.08, 8.81, 26.58], [-2.91, 2.41, 26.61], [-2.95, 6.35, 26.62], [-0.02, 1.76, 27.18], [-0.01, 7.07, 27.2], [-1.58, 8.79, 28.15], [-3.45, 1.17, 29.07], [-3.46, 7.55, 29.02], [-2.61, 8.77, 29.22], [-2.01, 8.71, 30.54], [-8.88, 4.42, 7.5], [-4.87, 4.42, 8.79], [-5.73, 3.19, 9.01], [-5.73, 5.64, 9.01], [-8.47, 4.41, 9.92], [-6.89, 2.67, 10.78], [-6.9, 6.15, 10.78], [-5.22, 1.97, 11.39], [-5.23, 6.86, 11.4], [-6.38, 4.41, 11.44], [-8.68, 8.82, 12.73], [-7.51, 2.4, 12.7], [-7.52, 6.41, 12.7], [-4.6, 1.78, 13.3], [-4.61, 7.05, 13.31], [-9.06, 4.41, 14.3], [-6.17, 0.0, 14.43], [-8.09, 1.22, 15.22], [-8.09, 7.6, 15.22], [-7.26, 0.0, 15.43], [-4.96, 4.41, 15.67], [-5.79, 3.19, 15.88], [-5.79, 5.63, 15.88], [-8.47, 4.41, 16.67], [-6.76, 0.0, 16.8], [-6.91, 2.64, 17.78], [-6.91, 6.18, 17.78], [-5.19, 2.09, 18.36], [-5.19, 6.73, 18.36], [-6.48, 4.41, 18.38], [-8.78, 0.0, 19.65], [-7.49, 2.32, 19.67], [-7.49, 6.5, 19.67], [-4.62, 1.77, 20.25], [-4.62, 7.06, 20.25], [-9.06, 4.41, 21.23], [-6.17, 0.0, 21.36], [-8.09, 1.22, 22.15], [-8.09, 7.6, 22.15], [-7.26, 0.0, 22.36], [-4.96, 4.41, 22.6], [-5.79, 3.19, 22.81], [-5.79, 5.63, 22.81], [-8.47, 4.41, 23.6], [-6.76, 0.0, 23.74], [-6.91, 2.64, 24.67], [-6.91, 6.18, 24.66], [-5.21, 2.01, 25.31], [-5.22, 6.82, 25.28], [-6.39, 4.41, 25.27], [-8.68, 8.82, 26.58], [-7.54, 2.45, 26.61], [-7.52, 6.39, 26.61], [-4.59, 1.74, 27.2], [-4.63, 7.05, 27.19], [-6.18, 0.02, 28.14], [-8.07, 1.26, 29.02], [-8.04, 7.64, 29.07], [-7.21, 0.04, 29.22], [-6.61, 0.1, 30.54], [-9.08, 0.01, 52.98], [-9.07, 2.61, 52.9], [-4.47, 1.81, 52.9], [-6.77, 6.62, 51.21], [-6.77, 2.21, 51.22], [-6.79, 0.01, 49.46], [-6.76, 4.42, 49.46], [-4.48, 4.42, 47.83], [-9.08, 4.42, 47.83], [-9.08, 2.21, 46.09], [-4.48, 2.21, 46.09], [-2.18, 2.21, 44.46], [-6.78, 2.21, 44.46], [-6.78, 0.0, 42.72], [-6.78, 4.42, 42.72], [-4.48, 4.42, 41.08], [-9.08, 4.42, 41.08], [-9.08, 2.21, 39.34], [-4.48, 2.21, 39.34], [-2.18, 2.21, 37.71], [-6.78, 2.21, 37.71], [-6.78, 0.01, 36.0], [-6.77, 4.41, 36.01], [-9.08, 8.82, 34.32], [-4.48, 0.01, 34.32], [-0.21, 2.21, 32.61], [-4.16, 2.21, 32.6], [-6.78, 1.94, 32.2], [-4.48, 4.42, 52.98], [-4.47, 7.02, 52.9], [-9.07, 6.22, 52.9], [-2.17, 2.21, 51.21], [-2.17, 6.62, 51.22], [-2.19, 4.42, 49.46], [-2.17, 0.0, 49.46], [-9.08, 0.0, 47.83], [-4.48, 0.0, 47.83], [-4.48, 6.62, 46.09], [-9.08, 6.62, 46.09], [-6.78, 6.62, 44.46], [-2.18, 6.62, 44.46], [-2.18, 4.42, 42.72], [-2.18, 0.0, 42.72], [-9.08, 0.0, 41.08], [-4.48, 0.0, 41.08], [-4.48, 6.62, 39.34], [-9.08, 6.62, 39.34], [-6.78, 6.62, 37.71], [-2.18, 6.62, 37.71], [-2.18, 4.42, 36.01], [-2.18, 8.82, 36.0], [-4.47, 4.41, 34.32], [-9.07, 4.41, 34.32], [-4.82, 6.62, 32.61], [-8.77, 6.61, 32.6], [-2.2, 6.87, 32.19]], "relaxed_positions_A": [[-4.28, 4.42, 7.5], [-0.27, 4.42, 8.79], [-1.14, 3.19, 9.01], [-1.13, 5.64, 9.01], [-3.87, 4.41, 9.92], [-2.29, 2.67, 10.78], [-2.3, 6.15, 10.78], [-0.62, 1.97, 11.39], [-0.63, 6.86, 11.4], [-1.78, 4.41, 11.44], [-4.08, 8.82, 12.73], [-2.91, 2.4, 12.7], [-2.92, 6.41, 12.7], [-0.0, 1.78, 13.3], [-0.01, 7.05, 13.31], [-4.46, 4.41, 14.3], [-1.58, 0.0, 14.43], [-3.5, 1.22, 15.22], [-3.5, 7.6, 15.22], [-2.66, 0.0, 15.43], [-0.36, 4.41, 15.67], [-1.2, 3.19, 15.88], [-1.2, 5.63, 15.88], [-3.88, 4.41, 16.67], [-2.16, 0.0, 16.8], [-2.32, 2.64, 17.78], [-2.32, 6.18, 17.78], [-0.6, 2.09, 18.36], [-0.6, 6.73, 18.36], [-1.88, 4.41, 18.38], [-4.18, 0.0, 19.65], [-2.9, 2.32, 19.67], [-2.9, 6.5, 19.67], [-0.02, 1.77, 20.25], [-0.02, 7.06, 20.25], [-4.46, 4.41, 21.23], [-1.58, 0.0, 21.36], [-3.5, 1.22, 22.15], [-3.5, 7.6, 22.15], [-2.66, 0.0, 22.36], [-0.36, 4.41, 22.6], [-1.2, 3.19, 22.81], [-1.2, 5.63, 22.81], [-3.88, 4.41, 23.6], [-2.16, -0.0, 23.73], [-2.31, 2.64, 24.71], [-2.32, 6.17, 24.73], [-0.62, 2.01, 25.3], [-0.64, 6.8, 25.35], [-1.81, 4.4, 25.29], [-4.11, 8.82, 26.56], [-2.92, 2.41, 26.62], [-2.96, 6.37, 26.63], [-0.03, 1.74, 27.22], [0.0, 7.09, 27.24], [-1.57, 8.79, 28.08], [-3.43, 1.17, 29.01], [-3.46, 7.56, 28.98], [-2.58, 8.77, 29.2], [-1.97, 8.72, 30.49], [-8.88, 4.42, 7.5], [-4.87, 4.42, 8.79], [-5.73, 3.19, 9.01], [-5.73, 5.64, 9.01], [-8.47, 4.41, 9.92], [-6.89, 2.67, 10.78], [-6.9, 6.15, 10.78], [-5.22, 1.97, 11.39], [-5.23, 6.86, 11.4], [-6.38, 4.41, 11.44], [-8.68, 8.82, 12.73], [-7.51, 2.4, 12.7], [-7.52, 6.41, 12.7], [-4.6, 1.78, 13.3], [-4.61, 7.05, 13.31], [-9.06, 4.41, 14.3], [-6.17, 0.0, 14.43], [-8.09, 1.22, 15.22], [-8.09, 7.6, 15.22], [-7.26, 0.0, 15.43], [-4.96, 4.41, 15.67], [-5.79, 3.19, 15.88], [-5.79, 5.63, 15.88], [-8.47, 4.41, 16.67], [-6.76, 0.0, 16.8], [-6.91, 2.64, 17.78], [-6.91, 6.18, 17.78], [-5.19, 2.09, 18.36], [-5.19, 6.73, 18.36], [-6.48, 4.41, 18.38], [-8.78, 0.0, 19.65], [-7.49, 2.32, 19.67], [-7.49, 6.5, 19.67], [-4.62, 1.77, 20.25], [-4.62, 7.06, 20.25], [-9.06, 4.41, 21.23], [-6.17, 0.0, 21.36], [-8.09, 1.22, 22.15], [-8.09, 7.6, 22.15], [-7.26, 0.0, 22.36], [-4.96, 4.41, 22.6], [-5.79, 3.19, 22.81], [-5.79, 5.63, 22.81], [-8.47, 4.41, 23.6], [-6.76, 0.0, 23.73], [-6.91, 2.65, 24.73], [-6.91, 6.18, 24.71], [-5.23, 2.02, 25.34], [-5.23, 6.81, 25.31], [-6.41, 4.42, 25.3], [-8.71, 8.83, 26.57], [-7.55, 2.45, 26.63], [-7.52, 6.41, 26.62], [-4.59, 1.73, 27.24], [-4.63, 7.08, 27.22], [-6.17, 0.04, 28.08], [-8.05, 1.26, 28.98], [-8.02, 7.65, 29.01], [-7.18, 0.05, 29.2], [-6.57, 0.1, 30.49], [-9.06, 0.0, 52.93], [-9.06, 2.61, 52.85], [-4.46, 1.81, 52.85], [-6.76, 6.62, 51.16], [-6.75, 2.21, 51.17], [-6.78, 0.0, 49.41], [-6.75, 4.41, 49.41], [-4.46, 4.41, 47.78], [-9.06, 4.41, 47.78], [-9.06, 2.21, 46.04], [-4.46, 2.21, 46.04], [-2.16, 2.21, 44.41], [-6.76, 2.21, 44.41], [-6.76, 0.0, 42.67], [-6.76, 4.41, 42.67], [-4.46, 4.41, 41.03], [-9.06, 4.41, 41.03], [-9.06, 2.21, 39.29], [-4.46, 2.21, 39.29], [-2.16, 2.21, 37.66], [-6.76, 2.21, 37.66], [-6.77, 0.02, 35.91], [-6.75, 4.4, 35.94], [-9.06, 8.82, 34.25], [-4.47, -0.0, 34.25], [-0.2, 2.23, 32.5], [-4.1, 2.24, 32.51], [-6.75, 2.1, 32.38], [-4.46, 4.41, 52.93], [-4.46, 7.02, 52.85], [-9.05, 6.22, 52.85], [-2.16, 2.21, 51.16], [-2.16, 6.62, 51.17], [-2.18, 4.41, 49.41], [-2.15, -0.0, 49.41], [-9.06, -0.0, 47.78], [-4.46, -0.0, 47.78], [-4.46, 6.62, 46.04], [-9.06, 6.62, 46.04], [-6.76, 6.62, 44.41], [-2.16, 6.62, 44.41], [-2.16, 4.41, 42.67], [-2.16, 0.0, 42.67], [-9.06, -0.0, 41.03], [-4.46, -0.0, 41.03], [-4.46, 6.62, 39.29], [-9.06, 6.62, 39.29], [-6.76, 6.62, 37.66], [-2.16, 6.62, 37.66], [-2.16, 4.43, 35.94], [-2.17, 8.81, 35.91], [-4.45, 4.42, 34.29], [-9.05, 4.41, 34.29], [-4.8, 6.59, 32.5], [-8.7, 6.59, 32.51], [-2.15, 6.73, 32.38]], "largest_force_eV_per_A": 0.158}, "notes_on_the_results": {"warnings": ["CdTe's bare levels, and so the dipole, are those of its partly filled plane, and may be far from a real surface's. So may the line-up, where the crystals hardly bond.", "The joined cell has rearranged, moving an atom of Cd in CdTe by 1.5 Å, and another search could end elsewhere.", "Alone, the slab of CdTe has rearranged, moving an atom of Cd by 1.5 Å, much as in the joined cell. Its bare levels are that slab's, and the work is measured against it."]}, "run_times": ["structure search with the learned potential PET-MAD and D3 (176 atoms): 673 s on 16 vCPUs (AMD EPYC).", "r²SCAN+rVV10 potentials and edges of a bulk crystal in our DFT code, 2 runs (2 to 20 atoms): 4 to 8 s each on 16 vCPUs (AMD EPYC).", "HSE06 band edges of a bulk crystal in our DFT code, 2 runs (2 to 20 atoms): 9 to 12 s each on 16 vCPUs (AMD EPYC, Intel Xeon).", "r²SCAN+rVV10 relaxation of a slab in our DFT code, 5 runs (56 to 176 atoms): 87 to 1,156 s each on 16 vCPUs (AMD EPYC, Intel Xeon).", "r²SCAN+rVV10 single point of a slab in our DFT code, 5 runs (56 to 176 atoms): 80 to 319 s each on 16 vCPUs (AMD EPYC, Intel Xeon)."]}